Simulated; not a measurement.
{"formula": "Lu6RuO12", "space_group": "R-3", "property": "phonon spectrum", "method": {"name": "harmonic phonons by finite displacements in r²SCAN", "program": "The DFT code for the forces and phonopy 4.13 for the interpolation, with our own scripts for the force constants and sums", "known_error": "In our tests on crystals that r²SCAN makes magnetic metals, the highest optical frequency at Γ, without any longitudinal shift, was typically 4% from the measured one and at worst 19% (12 crystals), but it gave a stable ferromagnet (hcp Co) a large imaginary mode in two programs."}, "notes": ["The force constants are from frozen waves at 4 distinct wavevectors, on a superlattice that is at least 12 Å across.", "The electrons are smeared by 0.15 eV, which weakens any anomaly that comes from the Fermi surface.", "The sums over the modes are given whether or not the crystal survives to each temperature, and leave out anharmonicity, thermal expansion, the electrons' part and the spins' part.", "The k-points can move a metal's low modes far: in our tests a denser mesh raised one by half in one metal, and made a large imaginary one real in another.", "The spectrum is that of this magnetic state, and weak moments that the real metal lacks could hide an instability.", "An instability that the Fermi surface causes between the calculated wavevectors could be missed, as could a weak one to a uniform strain.", "The Debye temperature is that of a Debye spectrum with the same mean frequency, and can lie far from the usual one, which rests on the sound waves.", "The dispersion's lines are in the reciprocal axes of the conventional cell, and run from Γ up to the wave that doubles the primitive cell. A point with * is interpolated, which is least sure for the lowest branches, and can make a real mode imaginary.", "Wavevectors q are in the reciprocal axes of the conventional cell. After ≡ comes the shortest equivalent one.", "The remaining notes are on the crystal's structure and ground state.", "Without a U, r²SCAN can turn an insulating oxide or halide with moments into a metal.", "r²SCAN can give a metal moments that are too large, or that the real one lacks, and can choose the wrong order."], "caution": "Some of these results are doubtful; see the notes after them.", "structure": {"cell": {"a": 9.555, "c": 9.088}, "sites": [["Lu", "18f", 0.0435, 0.2567, 0.6452], ["Ru", "3a", 0, 0, 0], ["O", "18f", 0.0326, 0.2217, 0.3992], ["O", "18f", 0.0391, 0.1894, 0.8874]], "relaxed_in": "r²SCAN", "starting_structure": "a guess, made by putting other elements into another crystal's structure, and relaxing or resizing it with learned potentials"}, "values": {"has_imaginary_modes": false, "highest_frequency_cm-1": 647, "optical_frequencies_at_gamma_cm-1": [84, 84, 94, 100, 109, 109, 111, 114, 114, 145, 152, 152, 164, 164, 176, 181, 181, 191, 251, 251, 252, 277, 279, 279, 322, 322, 334, 350, 350, 351, 371, 377, 377, 388, 388, 395, 412, 415, 415, 435, 435, 484, 512, 539, 539, 552, 553, 553, 571, 571, 574, 636, 636, 644], "frequencies_at_zone_boundary_cm-1": {"q = (0, 1/2, 1)": [52, 73, 78, 83, 85, 93, 95, 101, 113, 115, 120, 124, 130, 133, 148, 167, 170, 176, 181, 188, 203, 204, 220, 254, 279, 301, 307, 313, 319, 330, 337, 344, 348, 356, 372, 377, 393, 393, 409, 410, 421, 437, 458, 463, 480, 506, 508, 527, 529, 536, 547, 578, 596, 623, 623, 628, 638], "q = (1/2, 0, 1/2)": [64, 67, 70, 73, 84, 90, 97, 100, 103, 110, 120, 124, 133, 134, 148, 166, 171, 180, 181, 185, 203, 210, 252, 254, 276, 288, 312, 315, 325, 329, 329, 341, 358, 359, 370, 372, 388, 397, 409, 411, 418, 433, 437, 476, 478, 502, 503, 529, 529, 543, 554, 575, 584, 612, 617, 642, 645], "q = (0, 0, 3/2) ≡ (0, 1, 1/2)": [72, 72, 75, 91, 99, 99, 107, 107, 107, 107, 118, 122, 125, 125, 140, 168, 168, 183, 183, 189, 197, 202, 220, 220, 277, 277, 310, 310, 311, 322, 349, 349, 358, 380, 380, 389, 389, 393, 400, 430, 430, 443, 450, 454, 454, 517, 517, 533, 533, 543, 558, 584, 589, 609, 609, 643, 643]}, "dispersion_cm-1": {"(ζ, 0, 0)": {"ζ = 0": [0, 0, 0, 84, 84, 94, 100, 109, 109, 111, 114, 114, 145, 152, 152, 164, 164, 176, 181, 181, 191, 251, 251, 252, 277, 279, 279, 322, 322, 334, 350, 350, 351, 371, 377, 377, 388, 388, 395, 412, 415, 415, 435, 435, 484, 512, 539, 539, 552, 553, 553, 571, 571, 574, 636, 636, 644], "ζ = 3/4*": [60, 71, 75, 79, 88, 93, 97, 99, 114, 117, 121, 123, 129, 134, 149, 168, 169, 172, 177, 182, 202, 211, 230, 237, 287, 300, 304, 314, 324, 329, 337, 342, 355, 359, 371, 378, 386, 400, 407, 414, 424, 425, 452, 465, 476, 508, 520, 523, 529, 537, 546, 578, 609, 610, 625, 629, 637], "ζ = 3/2": [52, 73, 78, 83, 85, 93, 95, 101, 113, 115, 120, 124, 130, 133, 148, 167, 170, 176, 181, 188, 203, 204, 220, 254, 279, 301, 307, 313, 319, 330, 337, 344, 348, 356, 372, 377, 393, 393, 409, 410, 421, 437, 458, 463, 480, 506, 508, 527, 529, 536, 547, 578, 596, 623, 623, 628, 638]}, "(ζ, ζ, 0)": {"ζ = 0": [0, 0, 0, 84, 84, 94, 100, 109, 109, 111, 114, 114, 145, 152, 152, 164, 164, 176, 181, 181, 191, 251, 251, 252, 277, 279, 279, 322, 322, 334, 350, 350, 351, 371, 377, 377, 388, 388, 395, 412, 415, 415, 435, 435, 484, 512, 539, 539, 552, 553, 553, 571, 571, 574, 636, 636, 644], "ζ = 1/3*": [47, 57, 77, 83, 88, 92, 97, 101, 110, 117, 120, 123, 126, 139, 146, 168, 171, 174, 176, 184, 202, 222, 228, 253, 281, 295, 300, 317, 319, 328, 336, 346, 356, 356, 370, 372, 389, 402, 408, 414, 416, 432, 456, 469, 472, 500, 520, 521, 532, 544, 549, 574, 591, 610, 630, 631, 643], "ζ = 1/2": [52, 73, 78, 83, 85, 93, 95, 101, 113, 115, 120, 124, 130, 133, 148, 167, 170, 176, 181, 188, 203, 204, 220, 254, 279, 301, 307, 313, 319, 330, 337, 344, 348, 356, 372, 377, 393, 393, 409, 410, 421, 437, 458, 463, 480, 506, 508, 527, 529, 536, 547, 578, 596, 623, 623, 628, 638]}, "(0, 0, ζ)": {"ζ = 0": [0, 0, 0, 84, 84, 94, 100, 109, 109, 111, 114, 114, 145, 152, 152, 164, 164, 176, 181, 181, 191, 251, 251, 252, 277, 279, 279, 322, 322, 334, 350, 350, 351, 371, 377, 377, 388, 388, 395, 412, 415, 415, 435, 435, 484, 512, 539, 539, 552, 553, 553, 571, 571, 574, 636, 636, 644], "ζ = 3/4*": [67, 67, 70, 85, 85, 91, 92, 92, 115, 119, 119, 128, 135, 138, 138, 167, 169, 169, 180, 180, 202, 222, 235, 235, 297, 297, 313, 320, 320, 332, 336, 336, 350, 368, 368, 375, 394, 396, 396, 408, 408, 425, 461, 461, 473, 517, 520, 520, 533, 533, 545, 572, 607, 607, 630, 630, 636], "ζ = 3/2": [72, 72, 75, 91, 99, 99, 107, 107, 107, 107, 118, 122, 125, 125, 140, 168, 168, 183, 183, 189, 197, 202, 220, 220, 277, 277, 310, 310, 311, 322, 349, 349, 358, 380, 380, 389, 389, 393, 400, 430, 430, 443, 450, 454, 454, 517, 517, 533, 533, 543, 558, 584, 589, 609, 609, 643, 643]}}, "density_of_states": {"bin_width_cm-1": 40, "percent_of_modes": [0, 5, 13, 7, 10, 4, 3, 6, 9, 8, 8, 5, 3, 7, 4, 5, 2]}, "mean_frequency_cm-1": 315, "mean_frequency_by_element_cm-1": {"Lu": 130, "Ru": 259, "O": 413}, "debye_temperature_of_the_mean_frequency_K": 605, "widest_gap_cm-1": 19, "branch_groups": [{"branches": 24, "range_cm-1": [0, 254], "kinetic_energy_percent": {"Lu": 72, "O": 20}}, {"branches": 21, "range_cm-1": [273, 484], "kinetic_energy_percent": {"O": 93}}, {"branches": 12, "range_cm-1": [491, 647], "kinetic_energy_percent": {"O": 97}}], "zero_point_energy_meV_per_atom": 58.7, "vibrational_free_energy_meV_per_atom": {"50 K": 58, "100 K": 56, "200 K": 45, "298 K": 26, "600 K": -70, "1000 K": -254}, "vibrational_entropy_J_per_K_mol_atoms": {"50 K": 1.9, "100 K": 6.3, "200 K": 15.0, "298 K": 22.3, "600 K": 37.7, "1000 K": 50.0}, "isochoric_heat_capacity_J_per_K_mol_atoms": {"50 K": 4.0, "100 K": 9.1, "200 K": 16.3, "298 K": 20.0, "600 K": 23.5, "1000 K": 24.4}, "isochoric_specific_heat_at_298_K_J_per_g_K": 0.283, "mean_on_site_force_constant_N_per_m": {"Lu": 219, "Ru": 517, "O": 178}, "rms_displacement_along_one_axis_at_298_K_Å": {"Lu": 0.067, "Ru": 0.055, "O": 0.079}, "rms_displacement_along_one_axis_at_0_K_Å": {"Lu": 0.03, "Ru": 0.03, "O": 0.055}, "rms_displacement_by_axis_at_298_K_Å": {"Lu": {"c": 0.065, "perpendicular to c": 0.068}, "Ru": {"c": 0.057, "perpendicular to c": 0.055}, "O": {"c": 0.076, "perpendicular to c": 0.081}}}, "ground_state": {"method": "r²SCAN", "program": "dft", "energy_above_hull_meV_per_atom": 3, "magnetic_order": "ferromagnetic"}, "notes_on_the_results": {"notes": ["The zone's boundary is listed only where a wave doubles the cell. The softest mode there has 87% of its kinetic energy on Lu and 13% on O, and moves the atoms mostly perpendicular to c.", "It's calculated as a metal, without LO–TO splitting, so if the real crystal has a gap, the top of each band of modes may be too low.", "The forces are those of its calculated ferromagnetic order at 0 K.", "The remaining notes are on the crystal's structure and ground state.", "The Ru ions lie on a symmetry axis and, by a rough count from the net moment, may have their d level partly filled. Uniform strains that split it led to no clearly lower state, but no run started from a Jahn–Teller distortion that alternates from ion to ion. So r²SCAN could have missed a gap that needs such a distortion, or an order of the orbitals or charges.", "The ground state's Fermi level lies about 0.1 eV below a gap of about 1.1 eV, with 1 hole between them for every 19 atoms.", "The ground state leaves out spin–orbit coupling, which is strong on Ru, and can change or remove the moments, and with them the order and any gap."]}, "run_times": {"this_property": ["r²SCAN single point, 92 runs (spin-polarised): from 16 s (19 atoms, 160 k-points) to 3.6 min (38 atoms, 80 k-points) on 16 vCPUs (AMD EPYC), summing to 3.2 h.", "phonopy, phonon spectrum and thermal properties from given force constants (19 atoms): 2 s on 4 vCPUs (AMD EPYC).", "phonopy, phonon density of states from given force constants (19 atoms): 2 s on 4 vCPUs (AMD EPYC).", "phonopy, phonon dispersion from given force constants (19 atoms): 2 s on 4 vCPUs (AMD EPYC).", "Together these used 51 vCPU-hours."]}}